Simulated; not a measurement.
{"series": "Adsorption of compounds of Mo on β-Si₃N₄(0001) with 6.0 OH and 6.0 NH per nm²", "what_changes": "the ligands", "about": "These values are gathered from the members' own records, and the series may have further members that aren't given here. A pair of members is compared in the methods that have both. The methods disagree on it if two put it in opposite orders, each by more than any stated margin, and it's otherwise too close to tell if one is within that margin. Signs are counted likewise. A percentage is null where the mean size is within the margin. Agreement between methods doesn't show that they're right.", "quantities": [{"quantity": "adsorption energy, in eV", "methods_and_checks": ["Plane-wave PAW DFT, with one adsorbate in a periodic slab's cell. A learned potential proposed the poses, r²SCAN+rVV10 relaxed the best, and the other functionals took its lowest structure, which they relaxed again on metals and left as it was elsewhere, so another form may be lower in them. Each value is for the lowest structure found in which the adsorbate stays whole, counted from the clean slab and the free adsorbate, and is negative for binding. A member that reacted in every start, or in effect in its lowest structure, is missing. Reactions weren't searched for and no barrier was calculated, so a member with no remark on a lower product may be only metastable too. Members can also differ in their cell, as each one's coverage shows, and unlike surfaces in their slab's thickness and in how fully they're ended."], "members": [{"member": "MoCl5", "note": "0.7 per nm²; Mo bonded to the surface's O at 1.87 Å, hydrogen-bonded, with 2 O–H bonds of the slab opened; counted from a metastable form of the clean slab; its class is unchecked against measurements", "r²SCAN+rVV10": -1.75, "rev-vdW-DF2": -1.49, "RPBE-D3": -1.39, "HSE06-D3": -1.89, "ωB97M-V": -1.82}, {"member": "MoF6", "note": "0.7 per nm²; Mo bonded to the surface's O at 1.89 Å, hydrogen-bonded, with 1 O–H bond of the slab opened; counted from a metastable form of the clean slab; its class is unchecked against measurements", "r²SCAN+rVV10": -0.77, "rev-vdW-DF2": -0.41, "RPBE-D3": -0.1, "HSE06-D3": -0.59, "ωB97M-V": -0.78}, {"member": "Mo(CO)6", "note": "0.7 per nm²; no bond to the surface; counted from a metastable form of the clean slab; its class is unchecked against measurements", "r²SCAN+rVV10": -0.65, "rev-vdW-DF2": -0.49, "RPBE-D3": -0.54, "HSE06-D3": -0.67, "ωB97M-V": -0.69}], "agreement": {"margin": 0.05, "all methods": {"on_each_member's_sign": {"agree": 3, "disagree": 0}, "on_each_pair's_order": {"agree": 2, "disagree": 1}}, "rev-vdW-DF2 against r²SCAN+rVV10": {"on_each_member's_sign": {"agree": 3, "disagree": 0}, "on_each_pair's_order": {"agree": 2, "disagree": 1}, "mean_difference": 0.26, "mean_absolute_difference_as_percent_of_the_mean_size": 24.6, "mean_absolute_difference_in_changes_between_members_as_percent_of_their_mean_size": 18.2}, "RPBE-D3 against r²SCAN+rVV10": {"on_each_member's_sign": {"agree": 3, "disagree": 0}, "on_each_pair's_order": {"agree": 2, "disagree": 1}, "mean_difference": 0.38, "mean_absolute_difference_as_percent_of_the_mean_size": 36.0, "mean_absolute_difference_in_changes_between_members_as_percent_of_their_mean_size": 50.9}, "HSE06-D3 against r²SCAN+rVV10": {"on_each_member's_sign": {"agree": 3, "disagree": 0}, "on_each_pair's_order": {"agree": 2, "disagree": 1}, "mean_difference": 0.00667, "mean_absolute_difference_as_percent_of_the_mean_size": 10.7, "mean_absolute_difference_in_changes_between_members_as_percent_of_their_mean_size": 29.1}, "ωB97M-V against r²SCAN+rVV10": {"on_each_member's_sign": {"agree": 3, "disagree": 0}, "on_each_pair's_order": {"agree": 3, "disagree": 0}, "mean_difference": -0.04, "mean_absolute_difference_as_percent_of_the_mean_size": 3.8, "mean_absolute_difference_in_changes_between_members_as_percent_of_their_mean_size": 5.5}}}]}